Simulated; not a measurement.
{"title": "Ordered monolayers of R–PO(OH)₂ (R = phenyl) on bare TiC(100)", "method": "Plane-wave PAW DFT in VASP 6.6.1, at 0 K with no vibrations. rev-vdW-DF2 relaxed the structures, and r²SCAN+rVV10, optB88-vdW and BEEF-vdW are single points on those. The three vdW-DFs use VASP's recommended PAW datasets at 500 eV, and r²SCAN+rVV10 harder ones at 600 eV. The single points have real-space projectors, a dipole correction and on a metal a finer mesh of k-points than the relaxations. Smearing is Gaussian, of 0.15 eV on a metal and otherwise 0.03, and energies are extrapolated to none. At each density, rigid molecules with extended chains were packed from random starts, the learned potential PET-MAD-S with D3 relaxed and varied the best of those, and DFT relaxed the lowest few. The free molecule is the lowest of up to four conformers, with its chain extended. A second search on the potential began from the lowest arrangements of the heads and their protons that it had found with ethyl tails. Further searches started with a ring lying flat on the face, and at each density also with an upright molecule beside it. That one was free to leave the face.", "known_errors": "This kind of calculation missed our marks against measured monolayers, each of which was compared at its measured density, or else at the one with the lowest energy per molecule. For 33 layers the change of work function was off by 0.5 to 0.6 eV (69 to 87%, by the functional), mostly too negative, which is about as poor as guessing one value. Only 8 of those were measured from a clean face, and there rev-vdW-DF2 was off by 0.4 eV (56%). The tilts of 22 were off by 23° (109%), mostly too large. The thicknesses of 13 were off by 18%, and the densities of 18 by 19%, both mostly too small. The energies are unchecked. A second, harder search of 55 random layers found a packing over 0.1 eV lower for 3 of them, by up to 0.3 eV (16%). It moved their changes of work function, which depend strongly on the packing, by about 0.14 eV (12%) on average, and by up to 1.6 eV. Finer k-points moved 16 layers' energies by at most 0.02 eV (0.3% on average). The layer is a perfect crystal with at most three molecules in its cell, on a flat face. So small a cell can space the heads unevenly, which overstates a layer's crowding. A real layer has disordered chains, domains and pinholes, and may rebuild the face, as thiolates do on Cu, Ag and Au by binding adatoms. The search started from the stated form of the head, with acidic protons free to move, so another form may be lower. No barrier to forming the layer, or to its falling apart, was calculated. The energies leave out the entropy that a gas loses on binding, and any solvent, so they don't by themselves say which density forms. ", "face": {"name": "bare TiC(100)", "made": "The slab was cut from the bulk crystal, with 4 atomic layers. The lowest 2 are held at the bulk's places. It keeps the lattice constants of r²SCAN+rVV10, and was relaxed again in each layer's own cell.", "known_error": "This slab is thin: with four more planes, two layers' changes of work function moved by 0.10 and 0.06 eV (5 and 19%), and the energy moved by at most 0.05 eV (4%)."}, "molecule": {"formula": "C₆H₇O₃P", "smiles": "OP(=O)(O)c1ccccc1", "R": "phenyl"}, "equation": "R–PO(OH)₂ → RPO₃H* + ½ H₂", "notation": "* marks what is on the face, and a negative energy is downhill from the clean face and the gas. A tilt is from the face's normal, and the thickness runs from the clean face's highest atom to each molecule's highest, both other than H, and is averaged over the cell's molecules. The change of work function is that of the vacuum level over the face, against that under the slab.", "layers": [{"molecules_per_nm²": 4.29, "area_per_molecule_Å²": 23.3, "molecules_in_the_cell": 2, "k_points": "4×10", "energy_of_the_equation_per_molecule_eV": {"rev-vdW-DF2": -2.05, "r²SCAN+rVV10": -2.21, "optB88-vdW": -2.39, "BEEF-vdW": -1.47}, "energy_per_area_in_rev-vdW-DF2_eV_per_nm²": -8.8, "change_of_work_function_eV": {"rev-vdW-DF2": -0.52, "r²SCAN+rVV10": -0.48, "optB88-vdW": -0.49, "BEEF-vdW": -0.36}, "work_function_of_the_clean_slab_eV": {"rev-vdW-DF2": 4.69, "r²SCAN+rVV10": 4.55, "optB88-vdW": 4.7, "BEEF-vdW": 4.65}, "tilt_of_each_tail_degrees": [40, 26], "thickness_Å": 6.8, "each_molecule's_bonds_to_the_face_Å": ["O–Ti 2.01, O–Ti 2.10", "O–Ti 2.06, O–Ti 2.07"], "packings_relaxed_with_the_potential": 236, "DFT's_other_packings_above_it_eV_per_molecule": [0.05, 0.21]}, {"molecules_per_nm²": 3.57, "area_per_molecule_Å²": 28.0, "molecules_in_the_cell": 1, "k_points": "6×10", "energy_of_the_equation_per_molecule_eV": {"rev-vdW-DF2": -2.12, "r²SCAN+rVV10": -2.25, "optB88-vdW": -2.44, "BEEF-vdW": -1.66}, "energy_per_area_in_rev-vdW-DF2_eV_per_nm²": -7.6, "change_of_work_function_eV": {"rev-vdW-DF2": -0.47, "r²SCAN+rVV10": -0.43, "optB88-vdW": -0.44, "BEEF-vdW": -0.32}, "work_function_of_the_clean_slab_eV": {"rev-vdW-DF2": 4.68, "r²SCAN+rVV10": 4.57, "optB88-vdW": 4.7, "BEEF-vdW": 4.65}, "tilt_of_each_tail_degrees": [39], "thickness_Å": 6.7, "each_molecule's_bonds_to_the_face_Å": ["O–Ti 2.02, O–Ti 2.09"], "packings_relaxed_with_the_potential": 208}, {"molecules_per_nm²": 3.06, "area_per_molecule_Å²": 32.7, "molecules_in_the_cell": 2, "k_points": "4×6", "energy_of_the_equation_per_molecule_eV": {"rev-vdW-DF2": -1.99, "r²SCAN+rVV10": -2.14, "optB88-vdW": -2.29, "BEEF-vdW": -1.58}, "energy_per_area_in_rev-vdW-DF2_eV_per_nm²": -6.1, "change_of_work_function_eV": {"rev-vdW-DF2": -0.38, "r²SCAN+rVV10": -0.35, "optB88-vdW": -0.37, "BEEF-vdW": -0.25}, "work_function_of_the_clean_slab_eV": {"rev-vdW-DF2": 4.69, "r²SCAN+rVV10": 4.55, "optB88-vdW": 4.7, "BEEF-vdW": 4.65}, "tilt_of_each_tail_degrees": [52, 29], "thickness_Å": 6.6, "each_molecule's_bonds_to_the_face_Å": ["O–Ti 2.04, O–Ti 2.06", "O–Ti 2.01, O–Ti 2.15"], "packings_relaxed_with_the_potential": 239, "DFT's_other_packings_above_it_eV_per_molecule": [0.08, 0.09, 0.21]}], "between_the_densities": {"molecules_per_nm²_with_the_lowest_energy_per_molecule": {"rev-vdW-DF2": 3.57, "r²SCAN+rVV10": 3.57, "optB88-vdW": 3.57, "BEEF-vdW": 3.57}, "one_density_is_within_0.05_eV_of_the_lowest_in_every_method": true, "energy_of_each_added_molecule_eV": {"from 3.06 to 3.57 per nm²": {"rev-vdW-DF2": -2.9, "r²SCAN+rVV10": -3.0, "optB88-vdW": -3.3, "BEEF-vdW": -2.1}, "from 3.57 to 4.29 per nm²": {"rev-vdW-DF2": -1.7, "r²SCAN+rVV10": -2.0, "optB88-vdW": -2.2, "BEEF-vdW": -0.5}}, "note": "An added molecule's energy is a small difference between two layers, which magnifies their errors several times."}, "structure_of_one_layer": {"molecules_per_nm²": 4.29, "cell_Å": [[-0.0, 11.016, 0.0], [-4.237, -0.847, 0.0], [0.0, 0.0, 36.0]], "atoms_Å": ["Ti -0.42 2.12 1.00 held", "C -2.54 1.69 1.00 held", "Ti -2.54 1.69 3.16 held", "C -0.42 2.12 3.16 held", "Ti -0.42 2.12 5.30", "C -2.54 1.70 5.30", "Ti -2.54 1.69 7.37", "C -2.92 3.77 7.43", "Ti -2.97 3.81 1.00 held", "C -0.85 4.24 1.00 held", "Ti -0.85 4.24 3.16 held", "C -2.97 3.81 3.16 held", "Ti -2.97 3.83 5.32", "C -0.84 4.25 5.30", "Ti -0.83 4.21 7.55", "C -1.29 6.38 7.47", "Ti -3.81 8.05 1.00 held", "C -1.69 8.47 1.00 held", "Ti -1.69 8.47 3.16 held", "C -3.81 8.05 3.16 held", "Ti -3.82 8.05 5.34", "C -1.69 8.48 5.32", "Ti -1.70 8.47 7.58", "C -2.16 -0.38 7.43", "Ti -2.12 -0.42 1.00 held", "C 0.00 0.00 1.00 held", "Ti 0.00 0.00 3.16 held", "C -2.12 -0.42 3.16 held", "Ti -2.11 -0.45 5.32", "C -0.00 -0.01 5.30", "Ti -0.01 0.02 7.51", "C -0.42 2.11 7.44", "Ti -1.27 6.36 1.00 held", "C -3.39 5.93 1.00 held", "Ti -3.39 5.93 3.16 held", "C -1.27 6.36 3.16 held", "Ti -1.26 6.35 5.35", "C -3.39 5.93 5.32", "Ti -3.38 5.94 7.56", "C -3.80 8.03 7.46", "O -0.58 4.33 9.54", "P -0.10 5.49 10.42", "O -1.33 6.25 11.03", "O 0.80 6.49 9.64", "C 0.81 4.86 11.82", "C 1.82 3.92 11.59", "C 2.58 3.44 12.65", "C 2.33 3.89 13.95", "C 1.31 4.82 14.19", "C 0.55 5.31 13.12", "H 2.06 6.95 10.46", "H 2.01 3.56 10.58", "H 3.39 2.73 12.46", "H 2.94 3.52 14.78", "H 1.11 5.17 15.20", "H -0.25 6.03 13.30", "O -1.66 -2.18 9.60", "P -1.26 -0.91 10.35", "O -2.46 0.06 10.64", "O -0.19 -0.11 9.56", "C -0.60 -1.28 11.98", "C 0.53 -2.11 12.08", "C 1.04 -2.44 13.32", "C 0.44 -1.95 14.48", "C -0.67 -1.11 14.39", "C -1.20 -0.79 13.14", "H 0.89 0.56 10.24", "H 1.01 -2.47 11.17", "H 1.93 -3.08 13.38", "H 0.85 -2.20 15.46", "H -1.15 -0.72 15.29", "H -2.10 -0.16 13.06"]}, "run_times": ["rev-vdW-DF2 relaxation of a molecule in VASP, with the learned potential PET-MAD-S choosing the steps, 2 runs (17 atoms): 363 to 450 s each on 32 vCPUs (AMD EPYC, Intel Xeon).", "single points of a molecule in VASP, in rev-vdW-DF2, optB88-vdW, BEEF-vdW (17 atoms): 207 s on 32 vCPUs (Intel Xeon).", "single points of a molecule in VASP, in r²SCAN+rVV10 (17 atoms): 248 s on 32 vCPUs (AMD EPYC).", "rev-vdW-DF2 relaxation of a molecule in VASP, with the learned potential PET-MAD-S choosing the steps (2 atoms): 160 s on 8 vCPUs (AMD EPYC).", "single points of a molecule in VASP, in rev-vdW-DF2, optB88-vdW, BEEF-vdW (2 atoms): 206 s on 8 vCPUs (AMD EPYC).", "single points of a molecule in VASP, in r²SCAN+rVV10 (2 atoms): 183 s on 8 vCPUs (AMD EPYC).", "search over packings with the learned potential PET-MAD-S and D3, 17 runs (64 to 88 atoms): 314 to 940 s each on 32 vCPUs (AMD EPYC, Intel Xeon).", "rev-vdW-DF2 relaxation in VASP, with the learned potential PET-MAD-S choosing the steps, 9 runs (56 to 88 atoms): 789 to 3,608 s each on 32 vCPUs (AMD EPYC, Intel Xeon).", "rev-vdW-DF2 relaxation in VASP, with the learned potential PET-MAD-S choosing the steps, 6 runs (24 to 40 atoms): 777 to 1,707 s each on 16 vCPUs (AMD EPYC, Intel Xeon).", "single points in VASP, in rev-vdW-DF2, optB88-vdW, BEEF-vdW, 4 runs (56 to 88 atoms): 2,118 to 2,494 s each on 32 vCPUs (AMD EPYC, Intel Xeon).", "single points in VASP, in rev-vdW-DF2, optB88-vdW, BEEF-vdW, 4 runs (24 to 40 atoms): 1,176 to 2,737 s each on 16 vCPUs (AMD EPYC).", "single points in VASP, in r²SCAN+rVV10, 6 runs (24 to 88 atoms): 1,993 to 7,028 s each on 32 vCPUs (AMD EPYC, Intel Xeon).", "single points in VASP, in rev-vdW-DF2, with spin, 2 runs (72 to 88 atoms): 563 to 1,899 s each on 32 vCPUs (AMD EPYC, Intel Xeon).", "search over packings with the learned potential PET-MAD-S and D3, 7 runs (36 to 40 atoms): 153 to 267 s each on 16 vCPUs (AMD EPYC, Intel Xeon).", "single points in VASP, in rev-vdW-DF2, with spin (40 atoms): 838 s on 16 vCPUs (AMD EPYC)."]}